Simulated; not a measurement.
{"formula": "Fr3Na(O2)4", "space_group": "I-42m", "property": "effective masses", "method": {"name": "r²SCAN without spin–orbit coupling or phonons, as the bare bands' conductivity masses, averaged over each edge's carriers at 300 K", "program": "The DFT code and BoltzTraP2 26.3.1"}, "notes": ["A carrier's mass is the harmonic mean over directions.", "The distance to the next band is the least at one k-point, among the states within 0.1 eV of the edge.", "The masses are averaged over magnetic domains.", "The moments are held in their order, which a real crystal may have lost at 300 K. Another order, even of nearly the same energy, can halve or double a heavy mass.", "Values are capped at 50 mₑ. A heavier mass is only rough, and the interpolation's noise can make it far too light.", "Coordinates of k are in the reciprocal axes of the conventional cell.", "The remaining notes are on the crystal's structure and ground state.", "Nearly all the compounds of Fr from which the hull is built are copies of like elements' compounds, so a missing competing phase is likelier than usual.", "Where the moments lie on non-metals, the gap in r²SCAN can be far narrower than a hybrid functional's.", "r²SCAN can choose the wrong magnetic order, or give one to a crystal that really has none."], "caution": "Some of these results are doubtful; see the notes after them.", "values": {"electron_mass_mₑ": 13, "electron_masses_by_direction_mₑ": {"in the ab plane": 13, "along c": 13}, "electron_density_of_states_mass_mₑ": 10, "effective_density_of_conduction_states_at_300_K_per_cm3": 8.5e+20, "conduction_bottom_at": "zone-boundary point k = (0.5, 0, 0.5)", "distance_to_the_next_conduction_band_of_its_spin_eV": 0.05, "hole_mass_mₑ": "over 50", "hole_masses_by_direction_mₑ": {"in the ab plane": 47, "along c": "over 50"}, "hole_density_of_states_mass_mₑ": 27, "effective_density_of_valence_states_at_300_K_per_cm3": 3.4e+21, "valence_top_at": "zone-boundary point k = (0.5, 0.5, 0)", "distance_to_the_next_valence_band_of_its_spin_eV": 0.0}, "structure": {"cell": {"a": 8.034, "c": 8.435}, "sites": [["Fr", "2a", 0, 0, 0], ["Fr", "4d", 0, 0.5, 0.25], ["Na", "2b", 0, 0, 0.5], ["O", "8i", 0.1485, 0.1485, 0.3142], ["O", "8i", 0.2287, 0.2287, 0.4299]], "relaxed_in": "r²SCAN", "starting_structure": "a guess, made by putting other elements into another crystal's structure, with its cell estimated from like compounds, by learned potentials and a fit to DFT's volumes"}, "ground_state": {"method": "r²SCAN", "program": "dft", "energy_above_hull_meV_per_atom": 42, "magnetic_order": "antiferromagnetic", "kind_of_order_is_decided_in_this_method": false}, "notes_on_the_results": {"notes": ["Holes, whose edge lies at the zone-boundary point k = (0.5, 0.5, 0): 46.8 mₑ in the ab plane and 62 along c, with a harmonic mean of 51. Their density-of-states mass, with all bands and valleys, is 26.6 mₑ. At the edge's own wavevector, the next band of its spin lies 0.11 eV lower. Among the states within 0.1 eV of the edge, that vertical distance falls to zero.", "The gap of these bands, 0.77 eV, is well under HSE06's, 2.51, so their edges may be other states than the real ones, or have other shapes.", "The remaining notes are on the crystal's structure and ground state.", "Started from a learned potential's guess instead, DFT relaxes the crystal into another form, with space group I4/mmm and 22.48 Å³ per atom, which is 31 meV per atom lower, and which the energy above the hull doesn't count.", "The magnetic order is undecided, since the lowest states are too close to rank with confidence.", "The gap depends on the order: in r²SCAN and on the same k-points, another state, with a net moment of 2.0 μB per formula unit, has a gap that is 0.20 eV narrower."], "on_the_method": {"known_error": "We have no test on magnets or on bands as narrow as its electrons' and holes', whose masses depend strongly on the functional, and whose real carriers often hop as small polarons."}}, "run_times": {"this_property": ["r²SCAN single point with band energies, 4 runs (12 atoms, 192 k-points, spin-polarised): from 57 s (bands at 288 k-points) to 2.2 min (bands at 320 k-points) on 16 vCPUs, summing to 7.1 min.", "BoltzTraP2, band interpolation and Boltzmann transport (12 atoms, 10 bands, 309 irreducible k-points): 5 s on 4 vCPUs (AMD EPYC).", "Together these used 1.9 vCPU-hours."]}}